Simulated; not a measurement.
{"formula": "Mg8In3", "space_group": "P-1", "property": "plasma frequency and Fermi velocity", "method": {"name": "r²SCAN", "program": "The DFT code and BoltzTraP2 26.3.1", "known_error": "In our tests on 28 metals, its plasma frequencies missed the measured ones by 13% in the median and were mostly too high, most of all in the magnets Fe and FeSn, at 1.7 and 2.6 times the measured."}, "notes": ["BoltzTraP2 interpolated the bands from 13772 irreducible k-points. The sums over the Fermi surface are at 300 K, without spin–orbit coupling. The plasma frequency is Drude's, unscreened. All electrons are taken to have one mean free path λ, which isn't calculated. Correlations that make electrons heavier are left out."], "values": {"plasma_frequency_eV": 4.85, "rms_fermi_velocity_1e5_m_per_s": 7.99, "resistivity_times_mean_free_path_1e-16_ohm_m2": 17.7, "lowest_plasma_frequency_eV": 4.61, "highest_plasma_frequency_eV": 5.11, "resistivity_times_mean_free_path_along_best_axis_1e-16_ohm_m2": 16.3, "resistivity_times_mean_free_path_along_worst_axis_1e-16_ohm_m2": 19.1}, "structure": {"cell": {"a": 8.352, "b": 8.472, "c": 8.589, "alpha": 69.65, "beta": 77.09, "gamma": 61.59}, "sites": [["Mg", "2i", 0.0073, 0.1015, 0.6378], ["Mg", "2i", 0.0382, 0.6211, 0.1123], ["Mg", "2i", 0.1031, 0.6668, 0.711], ["Mg", "2i", 0.3116, 0.9838, 0.1194], ["Mg", "2i", 0.3153, 0.2185, 0.3369], ["Mg", "2i", 0.3232, 0.1626, 0.7144], ["Mg", "2i", 0.3514, 0.7195, 0.891], ["Mg", "2i", 0.3849, 0.5576, 0.3354], ["In", "1a", 0, 0, 0], ["In", "1g", 0, 0.5, 0.5], ["In", "2i", 0.3463, 0.8366, 0.5033], ["In", "2i", 0.337, 0.3417, 0.9582]], "relaxed_in": "r²SCAN", "starting_structure": "a guess, made by putting other elements into another crystal's structure, and relaxing or resizing it with learned potentials"}, "ground_state": {"method": "r²SCAN", "program": "dft", "energy_above_hull_meV_per_atom": 15, "magnetic_order": "none"}, "notes_on_the_results": {"notes": ["The plasma frequency is 5.11 eV at 18° from [011], 4.82 at 21° from the normal to the bc plane and 4.61 at 10° from [01−1], with a root mean square of 4.85. On their own k-mesh, these sums have 0.32 states per eV and atom at the Fermi level.", "The resistivity times λ is 16.3 × 10⁻¹⁶ Ω m² at 16° from [011], 18.1 at 22° from the normal to the bc plane and 19.1 at 16° from [01−1], with a harmonic mean of 17.7."]}, "run_times": {"this_property": ["r²SCAN single point with band energies, 23 runs (22 atoms, 100 k-points): from 24 s (bands at 226 k-points) to 5.8 min (bands at 1,530 k-points) on 16 vCPUs, summing to 52 min.", "BoltzTraP2, band interpolation and Boltzmann transport, 4 runs (22 atoms, 10 bands): from 5 s (92 irreducible k-points) to 23 s (1,801 irreducible k-points) on 4 vCPUs (AMD EPYC), summing to 44 s.", "BoltzTraP2, band interpolation and Boltzmann transport, 2 runs (22 atoms, 10 bands): 59 s (5,018 irreducible k-points) and 9.3 min (13,772 irreducible k-points) on 32 vCPUs (Intel Xeon).", "Together these used 20 vCPU-hours."]}}